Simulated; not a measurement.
{"title": "Ordered monolayers of R–COOH (R = octadecyl) on bare monoclinic HfO₂(001)", "method": "Plane-wave PAW DFT in VASP 6.6.1, at 0 K with no vibrations. rev-vdW-DF2 relaxed the structures, and r²SCAN+rVV10, optB88-vdW and BEEF-vdW are single points on those. The three vdW-DFs use VASP's recommended PAW datasets at 500 eV, and r²SCAN+rVV10 harder ones at 600 eV. The single points have real-space projectors, a dipole correction and on a metal a finer mesh of k-points than the relaxations. Smearing is Gaussian, of 0.15 eV on a metal and otherwise 0.03, and energies are extrapolated to none. At each density, rigid molecules with extended chains were packed from random starts, the learned potential PET-MAD-S with D3 relaxed and varied the best of those, and DFT relaxed the lowest few. The free molecule is the lowest of up to four conformers, with its chain extended. A second search on the potential began from the lowest arrangements of the heads and their protons that it had found with ethyl tails.", "known_errors": "This kind of calculation missed our marks against measured monolayers, each of which was compared at its measured density, or else at the one with the lowest energy per molecule. For 33 layers the change of work function was off by 0.5 to 0.6 eV (69 to 87%, by the functional), mostly too negative, which is about as poor as guessing one value. Only 8 of those were measured from a clean face, and there rev-vdW-DF2 was off by 0.4 eV (56%). The tilts of 22 were off by 23° (109%), mostly too large. The thicknesses of 13 were off by 18%, and the densities of 18 by 19%, both mostly too small. The energies are unchecked. A second, harder search of 55 random layers found a packing over 0.1 eV lower for 3 of them, by up to 0.3 eV (16%). It moved their changes of work function, which depend strongly on the packing, by about 0.14 eV (12%) on average, and by up to 1.6 eV. Finer k-points moved 16 layers' energies by at most 0.02 eV (0.3% on average). The layer is a perfect crystal with at most three molecules in its cell, on a flat face. So small a cell can space the heads unevenly, which overstates a layer's crowding. A real layer has disordered chains, domains and pinholes, and may rebuild the face, as thiolates do on Cu, Ag and Au by binding adatoms. The search started from the stated form of the head, with acidic protons free to move, so another form may be lower. No barrier to forming the layer, or to its falling apart, was calculated. The energies leave out the entropy that a gas loses on binding, and any solvent, so they don't by themselves say which density forms. ", "face": {"name": "bare monoclinic HfO₂(001)", "made": "The slab was cut from the bulk crystal, with 4 trilayers, of which the lowest is held. Its back is bare and relaxed. It keeps the lattice constants of r²SCAN+rVV10, and was relaxed again in each layer's own cell.", "reference": "In some cells the clean face takes another form, which in rev-vdW-DF2 lowers its energy by 0.26 eV per nm², and changes its work function by +0.32 eV. The energies and changes of work function all count from that form, whose gain per area and vacuum level are from runs in one such cell."}, "molecule": {"formula": "C₁₉H₃₈O₂", "smiles": "OC(=O)CCCCCCCCCCCCCCCCCC", "R": "octadecyl"}, "equation": "R–COOH → RCOO* + H*", "notation": "* marks what is on the face, and a negative energy is downhill from the clean face and the gas. The H* is on one of the face's anions. A tilt is from the face's normal, and the thickness runs from the clean face's highest atom to each molecule's highest, both other than H, and is averaged over the cell's molecules. The change of work function is that of the vacuum level over the face, against that under the slab. It leaves out band bending.", "layers": [{"molecules_per_nm²": 3.79, "area_per_molecule_Å²": 26.4, "molecules_in_the_cell": 1, "k_points": "3×3", "energy_of_the_equation_per_molecule_eV": {"rev-vdW-DF2": -3.76, "r²SCAN+rVV10": -4.06, "optB88-vdW": -4.52, "BEEF-vdW": -2.83}, "energy_per_area_in_rev-vdW-DF2_eV_per_nm²": -14.3, "change_of_work_function_eV": {"rev-vdW-DF2": -2.11, "r²SCAN+rVV10": -2.16, "optB88-vdW": -2.11, "BEEF-vdW": -2.06}, "tilt_of_each_tail_degrees": [49], "thickness_Å": 16.4, "gauche_bonds_within_the_cell's_tails": 0, "each_molecule's_bonds_to_the_face_Å": ["O–Hf 2.26, O–Hf 2.30, O–Hf 2.45"], "packings_relaxed_with_the_potential": 236, "DFT's_other_packings_above_it_eV_per_molecule": [0.02, 0.05], "notes_on_the_results": {"doubts": ["One of the face's O has moved by 0.8 Å under the layer, and the values include that change of the face."]}}, {"molecules_per_nm²": 2.53, "area_per_molecule_Å²": 39.6, "molecules_in_the_cell": 2, "k_points": "2×3", "energy_of_the_equation_per_molecule_eV": {"rev-vdW-DF2": -3.79, "r²SCAN+rVV10": -4.07, "optB88-vdW": -4.52, "BEEF-vdW": -3.15}, "energy_per_area_in_rev-vdW-DF2_eV_per_nm²": -9.6, "change_of_work_function_eV": {"rev-vdW-DF2": -1.89, "r²SCAN+rVV10": -1.92, "optB88-vdW": -1.89, "BEEF-vdW": -1.84}, "tilt_of_each_tail_degrees": [63, 64], "thickness_Å": 12.0, "gauche_bonds_within_the_cell's_tails": 0, "each_molecule's_bonds_to_the_face_Å": ["O–Hf 2.08, O–Hf 2.29", "O–Hf 2.22, O–Hf 2.24, O–Hf 2.41"], "packings_relaxed_with_the_potential": 470, "DFT's_other_packings_above_it_eV_per_molecule": [0.0, 0.2, 0.25], "notes_on_the_results": {"doubts": ["One of the face's O has moved by 1.8 Å under the layer, and the values include that change of the face."]}}], "between_the_densities": {"molecules_per_nm²_with_the_lowest_energy_per_molecule": {"rev-vdW-DF2": 2.53, "r²SCAN+rVV10": 2.53, "optB88-vdW": 3.79, "BEEF-vdW": 2.53}, "one_density_is_within_0.05_eV_of_the_lowest_in_every_method": true, "energy_of_each_added_molecule_eV": {"from 2.53 to 3.79 per nm²": {"rev-vdW-DF2": -3.7, "r²SCAN+rVV10": -4.0, "optB88-vdW": -4.5, "BEEF-vdW": -2.2}}, "note": "An added molecule's energy is a small difference between two layers, which magnifies their errors several times."}, "structure_of_one_layer": {"molecules_per_nm²": 3.79, "cell_Å": [[5.089, 0.0, 0.0], [0.0, 5.184, 0.0], [0.0, 0.0, 54.0]], "atoms_Å": ["O 4.04 3.69 1.00 held", "O 1.29 1.03 1.26 held", "Hf 2.81 4.95 1.89 held", "Hf 0.11 2.40 2.10 held", "O 1.55 3.67 2.67 held", "O 3.63 1.30 3.00 held", "O 3.94 3.97 3.57", "O 0.86 1.61 4.00", "Hf 2.47 2.82 4.47", "Hf 4.74 0.23 4.83", "O 1.25 4.19 5.28", "O 3.18 1.31 5.75", "O 3.60 3.85 6.16", "O 0.43 0.96 6.69", "Hf 2.07 4.96 7.11", "Hf 4.31 2.38 7.47", "O 0.86 3.54 7.91", "O 2.76 1.31 8.39", "O 3.19 3.96 8.79", "O 0.00 1.60 9.32", "Hf 1.64 2.76 9.75", "Hf 3.94 0.19 10.13", "O 0.48 4.21 10.56", "O 2.14 0.98 10.89", "O 3.12 3.40 11.33", "C 3.96 2.76 12.11", "O 4.38 1.59 11.89", "C 4.44 3.51 13.33", "C 5.73 2.96 13.94", "C 5.50 1.89 15.00", "C 6.81 1.29 15.54", "C 6.60 0.32 16.69", "C 7.90 -0.30 17.21", "C 7.68 -1.29 18.36", "C 8.97 -1.89 18.90", "C 8.76 -2.89 20.04", "C 10.05 -3.49 20.58", "C 9.84 -4.48 21.72", "C 11.14 -5.08 22.26", "C 10.93 -6.06 23.41", "C 12.23 -6.66 23.94", "C 12.01 -7.64 25.10", "C 13.31 -8.23 25.64", "C 13.09 -9.23 26.78", "C 14.39 -9.81 27.33", "H 3.61 3.47 14.06", "H 4.54 4.57 13.05", "H 6.29 3.80 14.39", "H 6.36 2.55 13.14", "H 4.87 1.08 14.59", "H 4.93 2.32 15.84", "H 7.34 0.79 14.71", "H 7.47 2.11 15.87", "H 5.91 -0.49 16.38", "H 6.09 0.84 17.52", "H 8.58 0.50 17.54", "H 8.42 -0.82 16.38", "H 7.15 -0.77 19.19", "H 7.00 -2.10 18.03", "H 9.51 -2.40 18.07", "H 9.65 -1.08 19.24", "H 8.22 -2.38 20.87", "H 8.08 -3.70 19.70", "H 10.73 -2.67 20.91", "H 10.59 -4.00 19.75", "H 9.31 -3.97 22.55", "H 9.17 -5.29 21.39", "H 11.81 -4.26 22.59", "H 11.67 -5.59 21.43", "H 10.39 -5.55 24.23", "H 10.26 -6.88 23.07", "H 12.90 -5.84 24.27", "H 12.76 -7.17 23.12", "H 11.47 -7.12 25.92", "H 11.34 -8.45 24.77", "H 13.86 -8.74 24.82", "H 13.97 -7.42 25.99", "H 12.53 -8.73 27.60", "H 12.43 -10.05 26.43", "H 14.21 -10.54 28.13", "H 15.04 -9.02 27.74", "H 14.96 -10.32 26.53", "H 1.44 0.24 10.88"]}, "run_times": ["rev-vdW-DF2 relaxation of a molecule in VASP, with the learned potential PET-MAD-S choosing the steps, 2 runs (59 atoms): 527 to 528 s each on 32 vCPUs (AMD EPYC).", "single points of a molecule in VASP, in rev-vdW-DF2, optB88-vdW, BEEF-vdW (59 atoms): 360 s on 32 vCPUs (Intel Xeon).", "single points of a molecule in VASP, in r²SCAN+rVV10 (59 atoms): 431 s on 32 vCPUs (AMD EPYC).", "search over packings with the learned potential PET-MAD-S and D3, 6 runs (35 to 83 atoms): 197 to 603 s each on 16 vCPUs (AMD EPYC, Intel Xeon).", "rev-vdW-DF2 relaxation in VASP, with the learned potential PET-MAD-S choosing the steps, 9 runs (72 to 190 atoms): 377 to 4,588 s each on 32 vCPUs (AMD EPYC, Intel Xeon).", "rev-vdW-DF2 relaxation in VASP, with the learned potential PET-MAD-S choosing the steps, 2 runs (24 atoms): 344 to 555 s each on 16 vCPUs (AMD EPYC).", "single points in VASP, in rev-vdW-DF2, optB88-vdW, BEEF-vdW, 3 runs (72 to 190 atoms): 347 to 2,059 s each on 32 vCPUs (AMD EPYC).", "single points in VASP, in r²SCAN+rVV10, 4 runs (24 to 190 atoms): 340 to 3,129 s each on 32 vCPUs (AMD EPYC).", "single points in VASP, in rev-vdW-DF2, with spin, 2 runs (83 to 190 atoms): 497 to 1,187 s each on 32 vCPUs (AMD EPYC).", "single points in VASP, in rev-vdW-DF2, optB88-vdW, BEEF-vdW (24 atoms): 328 s on 16 vCPUs (AMD EPYC).", "search over packings with the learned potential PET-MAD-S and D3, 7 runs (94 to 190 atoms): 722 to 3,351 s each on 32 vCPUs (AMD EPYC, Intel Xeon)."]}